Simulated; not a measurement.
{"formula": "La3Pd2Ga3", "space_group": "P-62m", "property": "plasma frequency and Fermi velocity", "method": {"name": "r²SCAN", "program": "The DFT code and BoltzTraP2 26.3.1", "known_error": "In our tests on 28 metals, its plasma frequencies missed the measured ones by 13% in the median and were mostly too high, most of all in the magnets Fe and FeSn, at 1.7 and 2.6 times the measured."}, "notes": ["BoltzTraP2 interpolated the bands from 252 irreducible k-points. The sums over the Fermi surface are at 300 K, without spin–orbit coupling. The plasma frequency is Drude's, unscreened. All electrons are taken to have one mean free path λ, which isn't calculated. Correlations that make electrons heavier are left out."], "values": {"plasma_frequency_eV": 3.69, "rms_fermi_velocity_1e5_m_per_s": 4.05, "resistivity_times_mean_free_path_1e-16_ohm_m2": 15.2, "lowest_plasma_frequency_eV": 2.9, "highest_plasma_frequency_eV": 4.9, "resistivity_times_mean_free_path_along_best_axis_1e-16_ohm_m2": 8.55, "resistivity_times_mean_free_path_along_worst_axis_1e-16_ohm_m2": 24.8}, "structure": {"cell": {"a": 7.368, "c": 4.068}, "sites": [["La", "3f", 0.397, 0, 0], ["Pd", "2d", "1/3", "2/3", 0.5], ["Ga", "3g", 0.7736, 0, 0.5]], "relaxed_in": "r²SCAN", "starting_structure": "a guess, made by putting other elements into a known structure and scaling its cell"}, "ground_state": {"method": "r²SCAN", "program": "dft", "energy_above_hull_meV_per_atom": 130, "magnetic_order": "none"}, "notes_on_the_results": {"notes": ["The plasma frequency is 2.90 eV in the ab plane and 4.90 along c, with a root mean square of 3.69. On their own k-mesh, these sums have 0.76 states per eV and atom at the Fermi level.", "The resistivity times λ is 24.8 × 10⁻¹⁶ Ω m² in the ab plane and 8.55 along c, with a harmonic mean of 15.2."]}, "run_times": {"this_property": ["r²SCAN single point with band energies, 2 runs (8 atoms, 270 k-points): 35 s (bands at 56 k-points) and 47 s (bands at 108 k-points) on 4 vCPUs (Intel Xeon).", "r²SCAN single point with band energies, 3 runs (8 atoms, 270 k-points): from 11 s (bands at 252 k-points) to 29 s (bands at 320 k-points) on 16 vCPUs, summing to 67 s.", "BoltzTraP2, band interpolation and Boltzmann transport, 3 runs (8 atoms): from 3 s (7 bands, 56 irreducible k-points) to 4 s (7 bands, 252 irreducible k-points) on 4 vCPUs (AMD EPYC), summing to 11 s.", "Together these used 24 vCPU-minutes."]}}